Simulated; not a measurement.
{"material": "I-42d AgGaTe₂(101) on I4/m CsAgO(110)", "family": "junctions of semiconductors and insulators", "design": {"substrate": "CsAgO", "film": "AgGaTe2", "fit": 1}, "method": "One abrupt interface between two stoichiometric slabs in vacuum, at 0 K, with the film strained to the substrate. Indices are on the axes of each space group's standard setting. Each crystal was relaxed beforehand in r²SCAN+rVV10 in VASP. The learned potential PET-MAD ranked its faces and endings, and with D3 chose the arrangement, and but for magnetic metals and some other magnets set the film's thinning and inner displacements and each slab's far face, which DFT holds as they are. r²SCAN+rVV10 in our DFT code (PAW, 480 eV, dipole correction) relaxed up to 6 Å on each side of the interface, and the same atoms of each slab alone, for up to three pairs of endings. The values are those of the pair with the highest work of separation less the cost of its two cuts, which is the potential's less what the bare slabs gain in DFT. Band edges are those of the unstrained bulk crystals in HSE06, plus any spin–orbit shift from r²SCAN in VASP, lined up by the atoms' potentials in each slab's middle, and followed to the interface along any field there.", "check_against_measurements": {"summary": "The valence offsets were compared with published measurements on 103 pairs, whatever face was measured, and the conduction offsets on 40, many of them derived from measured gaps. They were 0.91 and 0.93 eV off (root mean square). Half of the valence offsets were within 0.38 eV, but 19 missed by over 1 eV, and the worst by 3.9 eV. Sorted afterwards, those with a face that is said to be made neutral by a partly filled plane, or with a warning of a field, did no better than predicting no change, and those with a gap of over 6 eV were about 1.2 eV off. The work and the dipole are unchecked. About a fifth of the library was added after this comparison: most of its magnets, ordered alloys and semimetals, every crystal of over 24 atoms, and those with Pr, Nd or a noble gas.", "properties": {"valence offset": {"bar": "missed, with a mean error in a change of 0.92 eV, against a bar of 0.35 and 1.76 for predicting no change", "least_change_taken_as_resolved": "0.95 eV"}, "conduction offset": {"bar": "missed, with a mean error in a change of 0.70 eV, against a bar of 0.35 and 1.42 for predicting no change", "least_change_taken_as_resolved": "0.95 eV"}}}, "known_limit": "Our DFT code often warns that a k-mesh, which is shifted off Γ, lacks the crystal's symmetry. For 107 bulk crystals with that warning, the HSE06 gaps were within 0.1 eV of VASP's. Its effect on the slabs is untested.", "warnings": ["Nothing tests how far the two crystals would react in time, or whether this interface could be grown. Other faces, endings or oxygen contents can give very different values."], "caution": "Some of these results are doubtful; see the notes after them.", "substrate": {"formula": "CsAgO", "space_group": "I4/m", "lattice_lengths_A": [10.12, 10.12, 6.149], "face": "(110)", "cells_in_the_ending": 1, "outer_planes_before_relaxing": "Cs₂AgO₂, Ag₂ at 2.2 Å", "on_the_relaxed_bare_face": "each element's outermost atom lies at a depth of 0.0 Å for Cs, 0.3 Å for Ag and 0.3 Å for O", "hse06_gap_eV": 2.73, "r2scan_rvv10_gap_without_spin_orbit_coupling_eV": 1.8, "spin_orbit_coupling_included": true, "bare_ionisation_energy_eV": 3.79, "bare_electron_affinity_eV": 1.06}, "film": {"formula": "AgGaTe2", "space_group": "I-42d", "lattice_lengths_A": [6.32, 6.32, 12.068], "face": "(101)", "cells_in_the_ending": 1, "outer_planes_before_relaxing": "Ag, Te at 0.7 Å, Ag at 1.4 Å, Te at 2.2 Å", "on_the_relaxed_bare_face": "each element's outermost atom lies at a depth of 0.0 Å for Te, 0.6 Å for Ag and 2.3 Å for Ga", "note": "The lattice lengths are the unstrained crystal's, and the bare levels the strained film's.", "hse06_gap_eV": 1.06, "r2scan_rvv10_gap_without_spin_orbit_coupling_eV": 0.77, "spin_orbit_coupling_included": true, "bare_ionisation_energy_eV": 5.12, "bare_electron_affinity_eV": 4.07}, "fit": "3 cells of AgGaTe₂(101) on 3 of CsAgO(110), with [11-1] along [1-1-1], in 132.0 Å² and 204 atoms; the film is strained by +3.7% and −1.5% in the plane and −0.9% along its normal", "values": {"valence_offset_eV": 0.79, "conduction_offset_eV": -0.88, "work_of_separation_J_per_m2": 0.34, "shortest_distance_across_A": 2.29, "interface_dipole_eV": 2.12, "alignment": "straddling (type I), with the lower conduction edge in AgGaTe₂ and the higher valence edge in AgGaTe₂"}, "standard_errors": {"work_of_separation_J_per_m2": 0.04, "valence_offset_eV": 0.55, "conduction_offset_eV": 0.55, "interface_dipole_eV": 0.5, "shortest_distance_across_A": 0.37}, "definitions": {"valence_offset_eV": "The film's valence edge less the substrate's.", "conduction_offset_eV": "The film's conduction edge less the substrate's.", "work_of_separation_J_per_m2": "The energy to part the interface into two relaxed slabs, with the film still strained.", "shortest_distance_across_A": "The shortest distance between an atom of the substrate and one of the film.", "interface_dipole_eV": "How far joining raises the film's levels against the substrate's, from where a common vacuum level puts them.", "standard_errors": "Rough allowances for tied endings, a field in a slab, charge in r²SCAN's bands or a semimetal's gap on the k-mesh. They aren't statistical, and leave out the method's own error."}, "search": ["the learned potential PET-MAD, with D3's dispersion, relaxed 32 placings of 2 pairs of endings, and has a work of separation of 0.34 J/m² for this one", "CsAgO ends, before relaxing and in one cell of its face, in Cs₂AgO₂, Ag₂ at 2.2 Å", "AgGaTe₂ ends, before relaxing and in one cell of its face, in Ag, Te at 0.7 Å, Ag at 1.4 Å, Te at 2.2 Å"], "other_endings": ["in the same DFT with AgGaTe₂ ending in Te, Ga at 0.6 Å, Te at 1.3 Å, Ga at 2.0 Å, which ranks 0.07 J/m² behind: valence offset −0.31 eV, conduction offset −1.98 eV, dipole +1.12 eV and work of separation 0.25 J/m², with a bare ionisation energy of 5.22 eV for AgGaTe₂ and Te–Ag nearest across (its joined cell's furthest atom, of Ga, moved 0.95 Å; less sure, for charge in r²SCAN's own bands)", "another pair of endings ties with the first, in this ranking or in the potential's alone, so its values could have come first"], "bonding": "shortest distance across 2.29 Å (Ag–O, the film's atom first); contacts within 1.17 times their covalent radii and 0.7 Å of both atoms' shortest: Ag–O 2.3 per nm² at 2.29–2.38 Å, Ag–Ag 1.5 per nm² at 2.77–2.84 Å, Te–Cs 5.3 per nm² at 3.50–4.44 Å, Ag–Cs 1.5 per nm² at 3.75–4.04 Å", "structure": {"cell_A": [[-3.075, 7.156, 0.0], [-15.373, -7.156, 0.0], [0.0, 0.0, 56.0]], "symbols": "Cs Cs O Ag O Ag Ag O Ag O Cs Cs Cs Cs O Ag O Ag Ag O Ag O Cs Cs Cs Cs O Ag O Ag Ag O Ag O Cs Cs Cs Cs O Ag O Ag Ag O Ag O Cs Cs Cs Cs O Ag O Ag Ag O Ag O Cs Cs Cs Cs O Ag O Ag Ag O Ag O Cs Cs Cs Cs O Ag O Ag Ag O Ag O Cs Cs Cs Cs O Ag O Ag Ag O Ag O Cs Cs Cs Cs O Ag O Ag Ag O Ag O Cs Cs Te Ga Te Ga Te Ag Te Ag Te Ga Te Ga Te Ag Te Ag Te Ga Te Ga Te Ag Te Ag Te Ga Te Ga Te Ag Te Ag Te Ga Te Ga Te Ag Te Ag Te Ga Te Ga Te Ag Te Ag Te Ga Te Ga Te Ag Te Ag Te Ga Te Ga Te Ag Te Ag Te Ga Te Ga Te Ag Te Ag Te Ga Te Ga Te Ag Te Ag Te Ga Te Ga Te Ag Te Ag Te Ga Te Ga Te Ag Te Ag", "substrate_atoms": 108, "positions_from_the_learned_potential_A": [[-6.15, 2.29, 6.75], [-6.14, -2.27, 6.76], [-9.23, 2.06, 7.13], [-3.07, 0.01, 7.11], [-6.14, 5.11, 7.13], [-9.22, 2.07, 9.17], [-6.15, 5.1, 9.18], [-9.22, 2.05, 11.21], [-9.22, 0.01, 11.22], [-6.15, 5.12, 11.23], [-6.15, 2.17, 11.33], [-6.15, -2.16, 11.34], [-9.22, 2.16, 14.16], [-6.15, 4.99, 14.17], [-6.15, 2.04, 14.28], [-6.15, -0.01, 14.28], [-6.15, -2.05, 14.29], [-6.15, 2.05, 16.32], [-6.15, -2.05, 16.34], [-6.15, 2.05, 18.37], [-6.15, 0.01, 18.38], [-6.15, -2.04, 18.38], [-9.22, 2.17, 18.49], [-6.15, 5.0, 18.5], [-6.15, 2.16, 21.32], [-6.15, -2.17, 21.33], [-9.23, 2.07, 21.6], [-3.06, -0.02, 21.47], [-6.15, 5.1, 21.59], [-9.15, 1.89, 23.65], [-6.11, 5.2, 23.65], [-9.14, 1.89, 25.75], [-9.14, -0.17, 25.66], [-6.08, 5.36, 25.73], [-6.06, 2.52, 26.68], [-6.18, -2.37, 25.38], [-15.37, -4.86, 6.75], [-3.07, 4.88, 6.76], [-3.08, 2.06, 7.13], [-15.37, 0.01, 7.11], [-15.37, -2.05, 7.13], [-3.07, 2.07, 9.17], [-15.37, -2.05, 9.18], [-3.07, 2.05, 11.21], [-3.07, 0.01, 11.22], [-15.37, -2.04, 11.23], [-15.37, -4.99, 11.33], [-3.07, 5.0, 11.34], [-3.07, 2.16, 14.16], [-15.37, -2.17, 14.17], [-15.37, -5.12, 14.28], [-3.07, 7.15, 14.28], [-3.07, 5.1, 14.29], [-15.37, -5.11, 16.32], [-3.07, 5.11, 16.34], [-15.37, -5.1, 18.37], [-15.37, -7.15, 18.38], [-3.07, 5.12, 18.38], [-3.07, 2.17, 18.49], [-15.37, -2.16, 18.5], [-15.37, -5.0, 21.32], [-3.07, 4.99, 21.33], [-3.06, 2.03, 21.35], [-15.36, -0.05, 21.51], [-15.36, -2.09, 21.65], [-3.19, 2.15, 23.39], [-15.18, -2.04, 23.7], [-3.32, 2.28, 25.4], [-3.18, 0.26, 25.55], [-15.04, -2.08, 25.79], [-15.32, -5.02, 25.7], [-3.08, 5.12, 25.62], [-12.29, 2.29, 6.75], [-12.29, -2.27, 6.76], [-12.3, -5.09, 7.13], [-9.22, 0.01, 7.11], [-9.22, -2.05, 7.13], [-12.3, -5.08, 9.17], [-9.22, -2.05, 9.18], [-12.3, -5.1, 11.21], [-15.37, 0.01, 11.22], [-9.22, -2.04, 11.23], [-12.3, 2.17, 11.33], [-12.3, -2.16, 11.34], [-12.3, -5.0, 14.16], [-9.22, -2.17, 14.17], [-12.3, 2.04, 14.28], [-12.3, -0.01, 14.28], [-12.3, -2.05, 14.29], [-12.3, 2.05, 16.32], [-12.3, -2.05, 16.34], [-12.3, 2.05, 18.37], [-12.3, 0.01, 18.38], [-12.3, -2.04, 18.38], [-12.3, -4.99, 18.49], [-9.22, -2.16, 18.5], [-12.3, 2.16, 21.32], [-12.3, -2.17, 21.33], [-12.31, -5.16, 21.41], [-9.22, 0.04, 21.43], [-9.23, -2.01, 21.34], [-12.39, -5.15, 23.46], [-9.26, -2.02, 23.38], [-12.36, -5.16, 25.48], [-15.22, -0.02, 25.76], [-9.18, -2.19, 25.4], [-12.38, 2.12, 25.12], [-11.99, -2.46, 26.3], [-4.0, 1.91, 49.25], [-1.82, 1.44, 48.01], [-12.19, -3.37, 48.26], [-16.89, -1.24, 47.36], [-16.24, -3.77, 46.61], [-13.55, -4.2, 45.97], [-5.08, 2.66, 45.25], [-2.42, 2.45, 44.49], [-13.12, -2.55, 43.76], [-17.75, -0.4, 43.13], [-17.16, -2.92, 42.45], [-14.65, -3.31, 41.75], [-14.17, -5.86, 41.16], [-3.35, 3.3, 40.36], [-2.86, 0.64, 39.69], [-0.21, 0.4, 38.94], [-2.72, 4.94, 38.21], [-15.54, -2.45, 37.58], [-14.96, -4.97, 36.9], [-12.44, -5.36, 36.2], [-3.76, 1.62, 35.61], [-1.14, 1.24, 34.8], [-11.93, -3.8, 34.13], [-16.45, -1.65, 33.39], [-15.87, -4.27, 32.69], [-13.36, -4.46, 32.01], [-4.48, 2.6, 31.49], [-1.99, 2.13, 30.69], [-12.96, -2.75, 29.98], [-6.19, 1.12, 30.08], [-2.0, 3.42, 28.48], [-15.05, -2.27, 28.09], [-15.27, -0.48, 49.25], [-13.09, -0.95, 48.01], [-8.09, 1.4, 48.26], [-9.72, -3.62, 47.36], [-12.14, 1.0, 46.61], [-9.45, 0.57, 45.97], [-16.35, 0.28, 45.25], [-13.7, 0.06, 44.49], [-9.02, 2.22, 43.76], [-10.57, -2.79, 43.13], [-13.06, 1.85, 42.45], [-10.55, 1.46, 41.75], [-10.07, -1.09, 41.16], [-14.62, 0.91, 40.36], [-14.14, -1.74, 39.69], [-11.48, -1.98, 38.94], [-10.92, -4.6, 38.21], [-11.44, 2.32, 37.58], [-10.86, -0.2, 36.9], [-8.34, -0.59, 36.2], [-15.04, -0.76, 35.61], [-12.41, -1.14, 34.8], [-7.83, 0.97, 34.13], [-9.28, -4.03, 33.39], [-11.78, 0.52, 32.72], [-9.26, 0.3, 32.02], [-15.73, 0.19, 31.36], [-13.19, -0.17, 30.65], [-8.79, 2.03, 30.06], [-17.28, -1.34, 29.74], [-12.87, 1.09, 28.43], [-10.2, 1.45, 27.74], [-8.1, -2.87, 49.25], [-8.99, 3.82, 48.01], [-3.99, 6.17, 48.26], [-5.62, 1.15, 47.36], [-4.97, -1.38, 46.61], [-5.35, 5.34, 45.97], [-9.18, -2.11, 45.25], [-6.52, -2.32, 44.49], [-1.85, -0.17, 43.76], [-6.47, 1.99, 43.13], [-5.89, -0.53, 42.45], [-3.38, -0.92, 41.75], [-5.97, 3.68, 41.16], [-7.44, -1.47, 40.36], [-10.04, 3.03, 39.69], [-7.38, 2.79, 38.94], [-6.82, 0.17, 38.21], [-4.27, -0.07, 37.58], [-6.76, 4.57, 36.9], [-4.24, 4.18, 36.2], [-7.86, -3.15, 35.61], [-8.31, 3.63, 34.8], [-3.73, 5.74, 34.13], [-5.18, 0.74, 33.39], [-4.61, -1.88, 32.7], [-5.16, 5.11, 32.01], [-8.71, -2.22, 31.35], [-6.16, -2.57, 30.7], [-1.5, -0.42, 29.99], [-10.33, -3.7, 29.66], [-5.92, -1.11, 28.61], [-3.25, -1.07, 27.99]], "relaxed_positions_A": [[-6.15, 2.29, 6.75], [-6.14, -2.27, 6.76], [-9.23, 2.06, 7.13], [-3.07, 0.01, 7.11], [-6.14, 5.11, 7.13], [-9.22, 2.07, 9.17], [-6.15, 5.1, 9.18], [-9.22, 2.05, 11.21], [-9.22, 0.01, 11.22], [-6.15, 5.12, 11.23], [-6.15, 2.17, 11.33], [-6.15, -2.16, 11.34], [-9.22, 2.16, 14.16], [-6.15, 4.99, 14.17], [-6.15, 2.04, 14.28], [-6.15, -0.01, 14.28], [-6.15, -2.05, 14.29], [-6.15, 2.05, 16.32], [-6.15, -2.05, 16.34], [-6.15, 2.05, 18.37], [-6.15, 0.01, 18.38], [-6.15, -2.04, 18.38], [-9.22, 2.17, 18.49], [-6.15, 5.0, 18.5], [-6.15, 2.16, 21.32], [-6.15, -2.17, 21.33], [-9.23, 2.07, 21.6], [-3.07, -0.03, 21.46], [-6.15, 5.09, 21.6], [-9.16, 1.87, 23.65], [-6.11, 5.21, 23.65], [-9.16, 1.89, 25.75], [-9.13, -0.17, 25.64], [-6.06, 5.35, 25.73], [-6.05, 2.51, 26.6], [-6.16, -2.37, 25.37], [-15.37, -4.86, 6.75], [-3.07, 4.88, 6.76], [-3.08, 2.06, 7.13], [-15.37, 0.01, 7.11], [-15.37, -2.05, 7.13], [-3.07, 2.07, 9.17], [-15.37, -2.05, 9.18], [-3.07, 2.05, 11.21], [-3.07, 0.01, 11.22], [-15.37, -2.04, 11.23], [-15.37, -4.99, 11.33], [-3.07, 5.0, 11.34], [-3.07, 2.16, 14.16], [-15.37, -2.17, 14.17], [-15.37, -5.12, 14.28], [-3.07, 7.15, 14.28], [-3.07, 5.1, 14.29], [-15.37, -5.11, 16.32], [-3.07, 5.11, 16.34], [-15.37, -5.1, 18.37], [-15.37, -7.15, 18.38], [-3.07, 5.12, 18.38], [-3.07, 2.17, 18.49], [-15.37, -2.16, 18.5], [-15.37, -5.0, 21.32], [-3.07, 4.99, 21.33], [-3.07, 2.02, 21.33], [-15.36, -0.05, 21.5], [-15.36, -2.09, 21.63], [-3.18, 2.13, 23.37], [-15.18, -2.04, 23.69], [-3.3, 2.27, 25.38], [-3.15, 0.25, 25.54], [-15.04, -2.09, 25.77], [-15.3, -5.01, 25.73], [-3.06, 5.1, 25.56], [-12.29, 2.29, 6.75], [-12.29, -2.27, 6.76], [-12.3, -5.09, 7.13], [-9.22, 0.01, 7.11], [-9.22, -2.05, 7.13], [-12.3, -5.08, 9.17], [-9.22, -2.05, 9.18], [-12.3, -5.1, 11.21], [-15.37, 0.01, 11.22], [-9.22, -2.04, 11.23], [-12.3, 2.17, 11.33], [-12.3, -2.16, 11.34], [-12.3, -5.0, 14.16], [-9.22, -2.17, 14.17], [-12.3, 2.04, 14.28], [-12.3, -0.01, 14.28], [-12.3, -2.05, 14.29], [-12.3, 2.05, 16.32], [-12.3, -2.05, 16.34], [-12.3, 2.05, 18.37], [-12.3, 0.01, 18.38], [-12.3, -2.04, 18.38], [-12.3, -4.99, 18.49], [-9.22, -2.16, 18.5], [-12.3, 2.16, 21.32], [-12.3, -2.17, 21.33], [-12.3, -5.16, 21.4], [-9.23, 0.04, 21.42], [-9.23, -2.0, 21.33], [-12.37, -5.16, 23.45], [-9.23, -2.03, 23.37], [-12.36, -5.16, 25.48], [-15.24, -0.02, 25.72], [-9.15, -2.19, 25.39], [-12.38, 2.13, 25.13], [-12.01, -2.43, 26.22], [-4.0, 1.89, 49.25], [-1.82, 1.43, 48.01], [-12.18, -3.38, 48.26], [-16.89, -1.25, 47.35], [-16.23, -3.78, 46.6], [-13.54, -4.22, 45.97], [-5.08, 2.65, 45.24], [-2.42, 2.43, 44.49], [-13.12, -2.56, 43.76], [-17.74, -0.41, 43.12], [-17.16, -2.93, 42.45], [-14.65, -3.32, 41.75], [-14.17, -5.88, 41.16], [-3.34, 3.29, 40.35], [-2.86, 0.63, 39.68], [-0.21, 0.39, 38.93], [-2.72, 4.93, 38.21], [-15.54, -2.46, 37.57], [-14.95, -4.98, 36.9], [-12.44, -5.37, 36.2], [-3.76, 1.61, 35.61], [-1.14, 1.23, 34.8], [-11.93, -3.81, 34.13], [-16.45, -1.66, 33.38], [-15.86, -4.28, 32.69], [-13.35, -4.47, 31.99], [-4.47, 2.59, 31.51], [-1.99, 2.15, 30.69], [-12.98, -2.77, 29.96], [-6.19, 1.14, 30.1], [-2.02, 3.45, 28.51], [-15.12, -2.17, 28.06], [-15.27, -0.49, 49.25], [-13.09, -0.96, 48.01], [-8.08, 1.39, 48.26], [-9.72, -3.63, 47.35], [-12.14, 0.99, 46.6], [-9.44, 0.55, 45.97], [-16.35, 0.27, 45.24], [-13.69, 0.05, 44.49], [-9.02, 2.21, 43.76], [-10.57, -2.8, 43.12], [-13.06, 1.84, 42.45], [-10.55, 1.45, 41.75], [-10.07, -1.11, 41.16], [-14.61, 0.9, 40.35], [-14.13, -1.76, 39.68], [-11.48, -1.99, 38.93], [-10.91, -4.62, 38.21], [-11.44, 2.31, 37.57], [-10.85, -0.21, 36.9], [-8.34, -0.6, 36.2], [-15.03, -0.77, 35.61], [-12.41, -1.15, 34.8], [-7.83, 0.96, 34.13], [-9.27, -4.05, 33.38], [-11.77, 0.5, 32.72], [-9.26, 0.29, 32.01], [-15.73, 0.19, 31.36], [-13.18, -0.19, 30.65], [-8.79, 2.03, 30.06], [-17.3, -1.3, 29.76], [-12.87, 1.09, 28.45], [-10.2, 1.41, 27.74], [-8.1, -2.88, 49.25], [-8.99, 3.81, 48.01], [-3.98, 6.16, 48.26], [-5.62, 1.14, 47.35], [-4.96, -1.4, 46.6], [-5.34, 5.33, 45.97], [-9.18, -2.12, 45.24], [-6.52, -2.34, 44.49], [-1.85, -0.18, 43.76], [-6.47, 1.97, 43.12], [-5.89, -0.54, 42.45], [-3.37, -0.93, 41.75], [-5.97, 3.67, 41.16], [-7.44, -1.48, 40.35], [-10.03, 3.01, 39.68], [-7.38, 2.78, 38.93], [-6.82, 0.15, 38.21], [-4.26, -0.08, 37.57], [-6.76, 4.56, 36.9], [-4.24, 4.17, 36.2], [-7.86, -3.16, 35.61], [-8.31, 3.62, 34.8], [-3.73, 5.73, 34.13], [-5.17, 0.73, 33.38], [-4.61, -1.88, 32.7], [-5.16, 5.1, 32.0], [-8.71, -2.23, 31.35], [-6.16, -2.57, 30.7], [-1.53, -0.41, 29.99], [-10.34, -3.69, 29.67], [-5.93, -1.09, 28.62], [-3.27, -1.06, 27.97]], "largest_force_eV_per_A": 0.031}, "notes_on_the_results": {"warnings": ["The joined cell has rearranged, moving an atom of Ag in AgGaTe₂ by 1.8 Å, and another search could end elsewhere.", "Alone, the slab of AgGaTe₂ has rearranged, moving an atom of Ag by 1.4 Å. Its bare levels are that slab's, and the work is measured against it."]}, "run_times": ["structure search with the learned potential PET-MAD and D3 (204 atoms): 354 s on 16 vCPUs (AMD EPYC).", "r²SCAN+rVV10 potentials and edges of a bulk crystal in our DFT code, 2 runs (8 to 12 atoms): 8 s each on 16 vCPUs (AMD EPYC).", "HSE06 band edges of a bulk crystal in our DFT code, 2 runs (8 to 12 atoms): 13 to 19 s each on 16 vCPUs (AMD EPYC).", "r²SCAN+rVV10 relaxation of a slab in our DFT code, 5 runs (96 to 204 atoms): 136 to 1,481 s each on 16 vCPUs (AMD EPYC).", "r²SCAN+rVV10 single point of a slab in our DFT code, 2 runs (204 atoms): 268 to 523 s each on 60 vCPUs (Intel Xeon).", "r²SCAN+rVV10 single point of a slab in our DFT code, 3 runs (96 to 108 atoms): 130 to 203 s each on 16 vCPUs (AMD EPYC, Intel Xeon)."]}